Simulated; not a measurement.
{"property": "binding of a point defect to a dislocation", "host": "Ta", "host_structure": "bcc", "dislocation": "1/2⟨111⟩ screw dislocation", "burgers_vector": "1/2⟨111⟩, 2.84 Å long", "line": "⟨111⟩", "defect": "interstitial Cl", "series": ["Interstitials at the 1/2⟨111⟩ screw dislocation in Ta, by defect", "Interstitial Cl at the dislocations of Ta, by dislocation", "Interstitial Cl at the 1/2⟨111⟩ screw dislocation in bcc elements, by host"], "definition": "The defect's energy in the perfect crystal less that at its best place found at the core, each over the same cell without it, so that a positive value means attraction. The defect is defined by the atoms added and removed, and may take any shape.", "cell": "A periodic cell of 405 atoms, 8.5 Å long along the line, has two straight dislocations of opposite sign. Each lies 20 Å from the nearest other, and the cell was strained to cancel its mean normal stresses across the line, which leaves shear stresses of up to 0.2 GPa. One dislocation takes the defect.", "method": "Plane-wave PAW DFT in our DFT code, at 0 K, with no vibrations or spin–orbit coupling. Every run has a cutoff of 330 eV (the middle of its fade, and below the program's default for many elements), with our DFT code's larger frozen core for Ta, and Gaussian smearing of 0.25 eV. PBEsol relaxed the structures, at its own lattice. The values in r²SCAN and RPBE are single points on those, scaled to each one's own volume. Each supercell's energy follows our DFT code's search for lower electronic states, magnetic ones included. The reference is a perfect supercell of 216 atoms with the same length along the line. Forces are under 0.02 eV/Å, with the atoms over 11 Å across the line from the defect held, on a 1×1×2 k-mesh that is shifted by a quarter step. Half-shifted meshes of 2×2×7 and 3×3×7 in the two cells, run from the same moments with no new search, change PBEsol's binding by -0.01 eV, which is added to each method's value. They also decide between places within 0.08 eV.", "search": "At the core the learned potential PET-MAD made 79 relaxations, from unlike hollows and other places and from random leaps. DFT relaxed 1 structures: the lowest of those. The perfect crystal was searched likewise, with 1 in DFT.", "known_errors": "This kind of calculation narrowly missed its check against measurements. r²SCAN gave 9 of 13 bindings within a factor of 1.5 (median error 18%), while H in Al, N in Fe, O in Ta and Ag in Al were 36 to 70% too weak. Differences between like cases had 13 of 16 signs right, but a median error of 53%, where 50% was allowed. That covers only the hosts Al, Fe, Ni, Cu, Ag, Ta and W. In a test with embedded-atom potentials, this cell bound a vacancy 1% more strongly in W and 7% more strongly in Fe than a cell over twice as wide. In 5 DFT repeats, a line at least half as long again changed the binding by 0.015 eV (3%) on average. In 11 random cases, a search twice as wide and from another seed changed none by over 0.03 eV (3%). On nine bindings in Al, Cu, Mo and W, eight of them in smaller cells, r²SCAN in VASP differed by 0.012 eV (2%) on average, and by at most 0.035 eV (9%). On 27 in Al, Nb and Ta it differed by 0.029 eV (4%) on average, and most for Fe, whose moments differed too: by 0.12 eV (14%) in Ta, and by 0.23 eV in Nb, where our DFT code found no binding. In 58 tests of r²SCAN, PBEsol and RPBE on small cells, these settings gave forces within 0.5% of those at 600 eV with the default cores.", "binding_energy_eV": {"PBEsol": 0.66, "r²SCAN": 0.58, "RPBE": 0.64}, "agreement": "All find attraction. They span 0.08 eV, or 13% of their mean size.", "second_code": {"about": "r²SCAN single points on the same structures and k-points, in VASP at 520 eV with its own PAW files and from the same starting moments, without the finer meshes' correction.", "binding_eV": {"VASP": 0.6, "our DFT code": 0.59}}, "structures_in_PBEsol": {"about": "Of the main states. Atoms are given in Å from the guest, with z along the line, and at the core y normal to {110}. The crystal's nearest neighbours are 2.84 Å apart. An interstitial's clean site is the six nearest atoms of the clean cell. A Löwdin charge depends on its basis, and suits only a comparison of the two places.", "clean_core": {"atoms_unlike_the_crystal's_by_common_neighbour_analysis_in_2.84_ang_of_line": {"other": 3}}, "at_the_core": {"ang_from_the_core's_middle": 1.3, "clean_site's_Voronoi_volume_percent_over_the_crystal's": 1.8, "nearest_atoms": "6 Ta at 2.35–2.38 Å", "host_atoms_that_moved_over_0.3_bonds": 0, "Lowdin_charge_e": 0.51, "moment_added_to_the_cell_muB": 0.0, "atoms": ["Cl 0.00 0.00 0.00", "Ta 0.04 -1.86 -1.43", "Ta -1.58 0.96 1.45", "Ta 1.56 0.93 1.52", "Ta 1.57 0.86 -1.56", "Ta -1.48 0.87 -1.65", "Ta 0.03 -1.71 1.66", "Ta -2.70 -1.56 0.01", "Ta 0.03 3.16 -0.06", "Ta 2.75 -1.57 0.04", "Ta -2.67 -1.54 -2.84", "Ta 0.01 3.13 2.80", "Ta -2.66 -1.55 2.86", "Ta 2.71 -1.57 -2.81", "Ta -2.73 3.16 -0.63", "Ta 1.37 -3.94 0.63", "Ta -4.12 0.82 0.54", "Ta 4.12 0.80 -0.58", "Ta -1.35 -3.99 -0.53", "Ta 2.77 3.17 0.56", "Ta 2.72 -1.54 2.89", "Ta 0.04 3.12 -2.90"]}, "in_the_perfect_crystal": {"nearest_atoms": "6 Ta at 2.21–2.40 Å", "host_atoms_that_moved_over_0.3_bonds": 0, "Lowdin_charge_e": 0.56, "moment_added_to_the_cell_muB": 0.0, "atoms": ["Cl 0.00 0.00 0.00", "Ta 1.81 0.01 -1.28", "Ta -1.81 -0.01 1.28", "Ta 1.40 0.00 1.92", "Ta -1.40 0.00 -1.92", "Ta 0.00 2.40 0.00", "Ta 0.00 -2.40 0.00", "Ta -0.02 2.34 2.86", "Ta -0.02 -2.34 2.86", "Ta 0.02 2.34 -2.86", "Ta 0.02 -2.34 -2.86", "Ta 2.72 2.34 0.92", "Ta -2.72 2.34 -0.92", "Ta 2.72 -2.34 0.92", "Ta -2.72 -2.34 -0.92", "Ta -1.38 0.00 3.90", "Ta 1.38 0.00 -3.90", "Ta -2.77 2.41 1.96", "Ta 2.77 -2.41 -1.96", "Ta 4.16 0.00 0.00", "Ta -4.17 0.00 0.00", "Ta 2.77 2.42 -1.97", "Ta -2.77 -2.42 1.97"]}}, "run_times": ["PBEsol relaxation of the host alone in the dipole's cell, with a search for lower electronic states, in our DFT code (405 atoms): 93 s on one H100.", "a search of a defect's sites and shapes, with the learned potential PET-MAD, 2 runs (216 to 405 atoms): 240 to 461 s each on 16 vCPUs (AMD EPYC).", "PBEsol relaxation of the defect in the dipole's cell, with a search for lower electronic states, in our DFT code (406 atoms): 82 s on one H100.", "PBEsol single point of the host alone in the dipole's cell, on a finer mesh, in our DFT code (405 atoms): 29 s on one H200.", "PBEsol single point of the defect in the dipole's cell, on a finer mesh, in our DFT code (406 atoms): 30 s on one H100.", "r²SCAN single point of the defect in the dipole's cell, with a search for lower electronic states, in our DFT code (406 atoms): 122 s on one H100.", "r²SCAN single point of the host alone in the dipole's cell, with a search for lower electronic states, in our DFT code (405 atoms): 117 s on one H200.", "RPBE single point of the defect in the dipole's cell, with a search for lower electronic states, in our DFT code (406 atoms): 63 s on one H100.", "RPBE single point of the host alone in the dipole's cell, with a search for lower electronic states, in our DFT code (405 atoms): 63 s on one H200.", "PBEsol relaxation of the host alone in the perfect supercell, with a search for lower electronic states, in our DFT code (216 atoms): 680 s on 16 vCPUs (AMD EPYC).", "PBEsol relaxation of the defect in the perfect supercell, with a search for lower electronic states, in our DFT code (217 atoms): 27 s on one H100.", "PBEsol single point of the host alone in the perfect supercell, on a finer mesh, in our DFT code (216 atoms): 20 s on one H200.", "PBEsol single point of the defect in the perfect supercell, on a finer mesh, in our DFT code (217 atoms): 21 s on one H100.", "r²SCAN single point of the defect in the perfect supercell, with a search for lower electronic states, in our DFT code (217 atoms): 40 s on one H100.", "r²SCAN single point of the host alone in the perfect supercell, with a search for lower electronic states, in our DFT code (216 atoms): 1,587 s on 16 vCPUs (AMD EPYC).", "RPBE single point of the defect in the perfect supercell, with a search for lower electronic states, in our DFT code (217 atoms): 24 s on one H100.", "RPBE single point of the host alone in the perfect supercell, with a search for lower electronic states, in our DFT code (216 atoms): 688 s on 16 vCPUs (AMD EPYC)."]}